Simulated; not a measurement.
{"subject": "Segregation of Cl to the Σ11 (113)[1-10] symmetric tilt boundary of Ir (fcc)", "series": ["Guests at the Σ11 (113)[1-10] symmetric tilt boundary of Ir (fcc), in which the guest changes", "Cl at the grain boundaries of Ir (fcc), in which the boundary changes", "Cl at the Σ11 (113)[1-10] symmetric tilt boundary of fcc metals, in which the host changes"], "method": "Plane-wave PAW r²SCAN, at a cutoff of 570 eV, with no spin–orbit coupling, zero-point energy or entropy. The periodic cell has 154 sites and one guest for every 0.86 nm² of the boundary, 9.0 Å from its images. Its size is fixed, and its second boundary, whose atoms are held, is 12.9 Å away. The learned potential PET-MAD proposed forms at the boundary from 46 starts. r²SCAN relaxed 5 of those forms, mostly the likeliest to be lowest. The perfect crystal, in a cell of 108 sites, was searched likewise. The starts had the guest both on sites and in holes, and an atom that it replaces goes to the perfect crystal. A guest beside a vacancy wasn't tried, and a large one may lie lower there. Relaxations ran to 0.015 eV/Å, looser than the program's default, on 4 k-points with a Gaussian smearing of 0.25 eV. Each energy is a single point on 28 k-points, at a smearing of 0.15 eV, with a search for lower electronic states, extrapolated to no smearing. In those the program solves a few k-points and interpolates to the rest, which isn't its default, and the search's trials take a coarser mesh. The other cells' meshes are about as dense. The other methods are such single points on r²SCAN's lowest structures, scaled to their own volume of Ir: PBEsol (390 eV, lengths × 0.9959) and RPBE (390 eV, lengths × 1.011). Neighbours are an element's atoms up to 1.25 times as far as its nearest. A segregation energy is a form's energy less that of the guest's lowest form in the perfect crystal, so a negative one means that the boundary binds it. Whether the guest would dissolve or precipitate isn't tested.", "known_errors": "In our tests on 14 cases in metals, twice the area moved the lowest segregation energy by 0.04 eV on average (6% of the mean size, and at most 0.20 eV), and the change in the work of separation by 0.05 eV on average (5% of the mean size, and at most 0.39 eV). Harder searches on other potentials found a form over 0.05 eV lower, in the bulk or at the boundary, in none of 40 random cases, and on the faces in 1 of 40.", "lab_check": "This sort missed its lab check, of segregation energies in metals. Differences between guests' enthalpies in one metal were off by 0.43 eV, or 139% of their measured size. The median of three of our higher-energy boundaries stood for a polycrystal. Ours is the lowest site's energy at 0 K, while a measurement is made hot, and averages over many sites.", "clean_boundary": {"method": "r²SCAN", "crystal": "fcc", "sigma": 11, "disorientation_deg": 50.48, "energy_J_m2": 0.605, "excess_volume_A": 0.13, "work_of_separation_J_m2": 5.66, "roomiest_hole_radius_A": 2.08, "roomiest_hole_radius_in_the_bulk_A": 1.92, "repeat_in_coincidence_cells": 1, "found_by": "A search of 2,755 trials on interatomic potentials, ranked by the learned PET-MAD, varied the grains' slide, the boundary's number of atoms and its repeat, at the crystal's composition. r²SCAN relaxed the lowest candidates, and this is the lowest of those that ended soundly, or the simplest that ties with it."}, "in_the_perfect_crystal": [{"form": "in place of Ir", "r²SCAN": {"site_without_the_guest": {"neighbours": "12 Ir at a mean 2.72 Å", "Voronoi_volume_A3": 14.2}, "guest_off_that_site_A": 0.6, "guest_to_neighbours_A": {"Ir": [2.34, 2.34, 2.34, 2.84, 2.84, 2.84, 2.84, 2.84, 2.84]}, "guest_Voronoi_volume_A3": 14.7, "largest_move_of_the_host_A": 0.09, "guest_Bader_charge_e": -0.31}}], "at_the_boundary": [{"form": "in place of Ir, 0.9 Å from the plane", "such_places_per_nm2": 16.32, "r²SCAN": {"site_without_the_guest": {"neighbours": "11 Ir at a mean 2.70 Å", "Voronoi_volume_A3": 14.6}, "guest_off_that_site_A": 0.63, "guest_to_neighbours_A": {"Ir": [2.27, 2.32, 2.65, 2.65, 2.82, 2.83]}, "guest_Voronoi_volume_A3": 15.7, "largest_move_of_the_host_A": 0.15, "guest_Bader_charge_e": -0.33, "segregation_energy_eV": -1.23}}, {"form": "in place of Ir, on the plane (the roomiest site)", "such_places_per_nm2": 8.16, "r²SCAN": {"site_without_the_guest": {"neighbours": "12 Ir at a mean 2.75 Å", "Voronoi_volume_A3": 15.0}, "guest_off_that_site_A": 0.63, "guest_to_neighbours_A": {"Ir": [2.32, 2.32, 2.79, 2.8, 2.81, 2.81, 2.84, 2.84]}, "guest_Voronoi_volume_A3": 16.0, "largest_move_of_the_host_A": 0.09, "guest_Bader_charge_e": -0.32, "segregation_energy_eV": -0.85}}, {"form": "in place of Ir, 1.6 Å from the plane", "such_places_per_nm2": 16.32, "r²SCAN": {"site_without_the_guest": {"neighbours": "12 Ir at a mean 2.72 Å", "Voronoi_volume_A3": 14.3}, "guest_off_that_site_A": 0.77, "guest_to_neighbours_A": {"Ir": [2.34, 2.34, 2.35, 2.35, 2.8, 2.89, 2.9]}, "guest_Voronoi_volume_A3": 14.9, "largest_move_of_the_host_A": 0.13, "guest_Bader_charge_e": -0.34, "segregation_energy_eV": -0.52}}, {"form": "in place of Ir, 3.6 Å from the plane (the tightest site)", "such_places_per_nm2": 16.32, "r²SCAN": {"site_without_the_guest": {"neighbours": "12 Ir at a mean 2.71 Å", "Voronoi_volume_A3": 14.1}, "guest_off_that_site_A": 0.59, "guest_to_neighbours_A": {"Ir": [2.33, 2.34, 2.35, 2.77, 2.81, 2.85, 2.85, 2.85, 2.89]}, "guest_Voronoi_volume_A3": 14.6, "largest_move_of_the_host_A": 0.11, "guest_Bader_charge_e": -0.32, "segregation_energy_eV": -0.08}}], "lowest_form": {"segregation_energy_eV": {"r²SCAN": -1.23, "PBEsol": -1.13, "RPBE": -1.11}, "agreement": "The methods agree on the sign. In r²SCAN, PBEsol and RPBE the boundary binds the guest. They span 0.12 eV, or 10% of the largest."}, "cohesion": {"method": "The cell is parted at the weakest cut that was found for the clean boundary (others may be as weak) by 13 Å of vacuum, with a dipole correction, and relaxed. The change in the work of separation is the guest's energy on the faces less that in its lowest form at the boundary (Rice and Wang's measure), so a positive one strengthens it and a negative one embrittles it. This is ideal brittle parting, with no plasticity, and it matters only as far as the guest gathers there. r²SCAN relaxed 2 of the potential's forms on the faces.", "lab_check": "This sort passed its lab check, of the sign of a guest's effect on cohesion in metals. Most of those measurements are loose, and the size of the change is unchecked.", "with_the_guest_in_its_lowest_form_on_or_just_under_either_face": {"form": "added, 2.0 Å beyond the outermost plane of a face", "r²SCAN": {"guest_to_neighbours_A": {"Ir": [2.37, 2.37]}, "largest_move_of_the_host_A": 0.08, "guest_Bader_charge_e": -0.39, "change_in_work_function_eV": 0.05, "segregation_energy_eV": -6.97}, "change_in_work_of_separation_eV_per_guest": {"r²SCAN": -5.74, "PBEsol": -5.57, "RPBE": -5.54}, "at_this_coverage": {"r²SCAN": {"J_m2": -1.07, "percent_of_the_clean_work": -18.9}}, "agreement": "The methods agree on the sign. In r²SCAN, PBEsol and RPBE it lowers the work of separation of the boundary. They span 0.20 eV, or 3% of the largest."}, "with_the_guest_left_where_that_cut_finds_it": {"form": "2.0 Å beyond the outermost plane of a face, with one Ir site left empty 4.8 Å away", "r²SCAN": {"site_without_the_guest": {"neighbours": "7 Ir at a mean 2.64 Å"}, "guest_off_that_site_A": 4.78, "guest_to_neighbours_A": {"Ir": [2.37, 2.37]}, "largest_move_of_the_host_A": 0.13, "guest_Bader_charge_e": -0.39, "change_in_work_function_eV": -0.07, "segregation_energy_eV": -6.47}, "change_in_work_of_separation_eV_per_guest": {"r²SCAN": -5.25, "PBEsol": -5.01, "RPBE": -5.11}, "at_this_coverage": {"r²SCAN": {"J_m2": -0.98, "percent_of_the_clean_work": -17.3}}, "agreement": "The methods agree on the sign. In r²SCAN, PBEsol and RPBE it lowers the work of this parting, which isn't the easiest. They span 0.24 eV, or 5% of the largest."}}, "structure": {"about": "The lowest form at the boundary, relaxed in r²SCAN, in Å, from the guest outwards. The boundary is normal to z.", "cell": [[9.516, -4.509, 0.0], [0.0, 9.017, 0.0], [0.0, 0.0, 25.764]], "atoms": "Cl 0.00 0.00 0.00; Ir 0.00 -0.60 2.19; Ir 0.00 2.15 0.85; Ir 1.41 1.63 -1.54; Ir -1.42 1.63 -1.54; Ir 2.75 -0.45 -0.42; Ir -2.76 -0.45 -0.42; Ir -1.39 -2.57 0.89; Ir 1.39 -2.57 0.89; Ir 1.36 -0.88 -2.70; Ir -1.37 -0.88 -2.70; Ir 0.00 -2.90 -1.46; Ir -2.72 2.01 0.86; Ir 2.72 2.01 0.86; Ir -2.71 -0.50 2.15; Ir 2.71 -0.50 2.15; Ir 1.36 1.55 3.22; Ir -1.37 1.55 3.22; Ir 0.00 1.18 -3.80; Ir 2.69 -2.89 -1.47; Ir -2.70 -2.89 -1.47; Ir -1.39 4.08 -0.43; Ir 0.00 -2.98 3.22; Ir 0.00 3.64 -2.69; Ir 4.09 1.59 -1.48; Ir -4.10 1.59 -1.48; Ir -1.36 -0.90 4.44; Ir 1.36 -0.90 4.44; Ir -1.37 4.01 2.18; Ir 2.72 1.18 -3.83; Ir -2.72 1.19 -3.84; Ir -4.08 -2.51 0.88; Ir 4.08 -2.51 0.87; Ir 4.08 -0.87 -2.70; Ir -4.08 -0.87 -2.70; Ir 1.38 -4.94 -0.43; Ir 0.00 -1.28 -4.99; Ir 2.72 -2.94 3.23; Ir -2.73 -2.94 3.23; Ir 1.35 -3.32 -3.83; Ir -1.36 -3.32 -3.83; Ir -2.72 3.65 -2.70; Ir 4.08 1.55 3.21; Ir -4.08 1.55 3.21; Ir 1.38 -5.00 2.17; Ir 0.00 1.15 5.56; Ir 0.00 3.60 4.43; Ir -4.09 4.07 -0.43; Ir 2.72 -1.28 -5.01; Ir -2.73 -1.28 -5.01; Ir 4.08 -0.90 4.44; Ir -4.08 -0.90 4.43; Ir 1.36 3.23 -5.00; Ir -1.36 3.23 -5.00; Ir -4.08 4.02 2.17; Ir 2.72 1.15 5.57; Ir -2.72 1.15 5.57; Ir -2.72 3.61 4.43; Ir 1.36 0.77 -6.15; Ir -1.36 0.77 -6.15; Ir 4.08 -4.95 -0.43; Ir 4.07 -3.33 -3.83; Ir 2.72 -5.37 -2.70; Ir 1.36 -3.36 5.57; Ir -1.36 -3.36 5.58; Ir 4.08 -5.00 2.17; Ir 0.00 -1.31 6.74; Ir 0.00 -3.74 -6.15; Ir -4.08 3.23 -5.01; Ir 2.72 -1.31 6.74; Ir -2.72 -1.31 6.74; Ir 4.08 0.77 -6.15; Ir -4.08 0.77 -6.15; Ir 2.72 -5.41 4.43; Ir -1.36 3.20 6.74; Ir 1.36 3.20 6.74; Ir 1.35 -1.70 -7.32; Ir -1.36 -1.70 -7.32; Ir 4.08 -3.36 5.57; Ir 2.71 -3.74 -6.15; Ir 0.00 2.81 -7.32; Ir -4.07 5.69 -3.83; Ir -1.36 0.75 7.89; Ir 1.36 0.75 7.89; Ir 2.72 2.81 -7.32; Ir -2.72 2.81 -7.32; Ir 0.00 0.36 -8.45; Ir -4.08 3.20 6.74; Ir 4.07 -1.70 -7.31; Ir -4.07 -1.70 -7.31; Ir -2.71 5.28 -6.15; Ir 4.07 -5.78 -5.01; Ir 0.00 -3.76 7.89; Ir 2.72 0.36 -8.46; Ir -2.72 0.36 -8.46; Ir 4.08 0.75 7.89; Ir -4.08 0.75 7.89; Ir -4.08 5.66 5.57; Ir 2.72 -3.76 7.89; Ir 1.36 -1.72 9.06; Ir -1.36 -1.72 9.06; Ir 0.00 2.79 9.06; Ir 1.36 -4.15 -8.46; Ir 4.08 -5.82 6.74; Ir -1.36 4.87 -8.46; Ir -2.72 2.79 9.06; Ir 2.72 2.79 9.06; Ir -2.72 5.26 7.89; Ir 0.00 -2.11 -9.67; Ir 1.36 2.40 -9.67; Ir -1.36 2.40 -9.67; Ir -4.08 -1.72 9.06; Ir 4.08 -1.72 9.06; Ir 0.00 0.34 10.20; Ir -2.72 -2.11 -9.67; Ir 4.07 -4.15 -8.46; Ir 2.72 -2.11 -9.67; Ir 2.72 0.34 10.20; Ir -2.72 0.34 10.20; Ir -4.08 4.87 -8.46; Ir -4.08 2.40 -9.67; Ir 4.08 2.40 -9.67; Ir 1.36 -0.07 -10.72; Ir -1.36 -0.07 -10.72; Ir 1.36 -4.17 10.20; Ir -1.36 4.85 10.20; Ir 4.08 -0.07 -10.72; Ir -4.08 -0.07 -10.72; Ir 0.00 4.44 -10.72; Ir 0.00 -2.11 11.41; Ir -1.36 2.40 11.41; Ir 1.36 2.40 11.41; Ir 4.08 -4.17 10.20; Ir -2.72 4.44 -10.72; Ir -2.72 -2.11 11.41; Ir 2.72 -2.11 11.41; Ir 2.72 -4.58 -10.72; Ir -4.08 4.85 10.20; Ir 0.00 1.96 -12.01; Ir 1.36 -2.55 -12.01; Ir -1.36 -2.55 -12.01; Ir -4.08 2.40 11.41; Ir 4.08 2.40 11.41; Ir 2.72 1.96 -12.01; Ir -2.72 1.96 -12.01; Ir 1.36 -0.07 12.46; Ir -1.36 -0.07 12.46; Ir 4.08 -2.55 -12.01; Ir -4.08 -2.55 -12.01; Ir 4.08 -0.07 12.46; Ir -4.08 -0.07 12.46; Ir 0.00 4.44 12.46; Ir -2.72 4.44 12.46; Ir 2.72 -4.58 12.46"}, "run_times": ["relaxations with the learned potential PET-MAD, which propose the guest's sites, 3 runs (108 to 154 atoms): 163 to 372 s each on 16 vCPUs (AMD EPYC, Intel Xeon).", "r²SCAN relaxation, 3 runs (108 to 109 atoms): 135 to 346 s each on 8 vCPUs (AMD EPYC).", "r²SCAN single point, with a search for lower electronic states, in the DFT code (108 atoms): 302 s on 16 vCPUs (AMD EPYC).", "r²SCAN single point, with a search for lower electronic states, in the DFT code, 3 runs (108 to 154 atoms): 48 to 72 s each on one H100.", "PBEsol stresses of the perfect crystal, for its lattice, in the DFT code (1 atoms): 5 s on 16 vCPUs (AMD EPYC).", "PBEsol single point, with a search for lower electronic states, in the DFT code, 6 runs (108 to 155 atoms): 19 to 37 s each on one H200.", "RPBE stresses of the perfect crystal, for its lattice, in the DFT code (1 atoms): 5 s on 16 vCPUs (AMD EPYC).", "RPBE single point, with a search for lower electronic states, in the DFT code, 4 runs (108 to 155 atoms): 19 to 40 s each on one H100.", "RPBE single point, with a search for lower electronic states, in the DFT code, 3 runs (108 to 154 atoms): 21 to 52 s each on one H200.", "r²SCAN relaxation, 4 runs (154 atoms): 15 to 17 s each on one H100.", "r²SCAN relaxation, 8 runs (154 to 155 atoms): 13 to 21 s each on one H200.", "r²SCAN single point, with a search for lower electronic states, in the DFT code, 6 runs (154 to 155 atoms): 68 to 127 s each on one H200.", "PBEsol single point, with a search for lower electronic states, in the DFT code (154 atoms): 27 s on one H100."]}